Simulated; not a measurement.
{"series": "Core-level shifts of the host's atoms around a guest on a site of O next to Y on a site of Al in α-Al₂O₃", "what_changes": "the guest and the charge, and with them at times the shape or the kind of site", "about": "These values are gathered from the members' own records, and the series may have further members that aren't given here. A pair of members is compared in the methods that have both. The methods disagree on it if two put it in opposite orders, each by more than any stated margin, and it's otherwise too close to tell if one is within that margin. Signs are counted likewise. A percentage is null where the mean size is within the margin. Agreement between methods doesn't show that they're right.", "quantities": [{"quantity": "the Al 2p shift of the defect's own Al, or else of the one whose bonds it changes most, or if our count of bonds finds none, of the one within 5.5 Å that has the largest initial-state shift, against its own site in the perfect crystal (or, if it's on none, the mean of the sites), in eV", "methods_and_checks": ["Each is a ΔSCF shift in VASP, with a whole core hole, on r²SCAN's structure in a cell of 190 sites, and is positive for a higher binding energy. A small v is a vacancy. This method missed its lab check: r²SCAN's shifts of hosts' atoms were a mean 56% off those measured for the same bonds at surfaces, at interfaces and in films, mostly too large at charged defects and too small at neutral ones, and its shifts of guests were 89% off. That of Si–H in silicon had the wrong sign, and no metal's line was checked. In our tests on a few gas molecules, the frozen core of this PAW file for Al put two Al 2p shifts a mean 0.15 eV (12%) off all-electron ΔSCF's in PySCF."], "members": [{"member": "Cl_O–Y_Al(+1)", "note": "The Al is on or near a site of its own, 2.1 Å from the nearest part of the defect, and has 5 O at 1.78 to 2.01 Å and 1 Cl at 2.14 Å.", "r²SCAN": 0.38, "HSE06": 0.38, "PBEsol": 0.36}, {"member": "F_O–Y_Al(-1)", "note": "The Al is on or near a site of its own, 1.7 Å from the nearest part of the defect, and has 1 F at 1.72 Å and 5 O at 1.85 to 1.97 Å.", "r²SCAN": -0.38, "HSE06": -0.35, "PBEsol": -0.4}, {"member": "N_O–Y_Al(+1)", "note": "The Al is on or near a site of its own, 1.9 Å from the nearest part of the defect, and has 5 O at 1.79 to 2.05 Å and 1 N at 1.89 Å.", "r²SCAN": 0.38, "HSE06": 0.41, "PBEsol": 0.38}], "agreement": {"margin": 0.1, "all methods": {"on_each_member's_sign": {"agree": 3, "disagree": 0}, "on_each_pair's_order": {"agree": 2, "disagree": 0, "too_close_to_tell": 1}}, "HSE06 against r²SCAN": {"on_each_member's_sign": {"agree": 3, "disagree": 0}, "on_each_pair's_order": {"agree": 2, "disagree": 0, "too_close_to_tell": 1}, "mean_difference": 0.02, "mean_absolute_difference_as_percent_of_the_mean_size": 5.3, "mean_absolute_difference_in_changes_between_members_as_percent_of_their_mean_size": 3.9}, "PBEsol against r²SCAN": {"on_each_member's_sign": {"agree": 3, "disagree": 0}, "on_each_pair's_order": {"agree": 2, "disagree": 0, "too_close_to_tell": 1}, "mean_difference": -0.0133, "mean_absolute_difference_as_percent_of_the_mean_size": 3.5, "mean_absolute_difference_in_changes_between_members_as_percent_of_their_mean_size": 2.6}}}]}